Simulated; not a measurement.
{"series": "The cleavage of rutile-type SnO2", "what_changes": "the plane", "about": "These values are gathered from the members' own records, and the series may have further members that aren't given here. A pair of members is compared in the methods that have both. The methods disagree on it if two put it in opposite orders, each by more than any stated margin, and it's otherwise too close to tell if one is within that margin. Signs are counted likewise. A percentage is null where the mean size is within the margin. Agreement between methods doesn't show that they're right.", "quantities": [{"quantity": "the lowest relaxed work of separation, in J/m²", "methods_and_checks": ["The work of separation is the energy to part the crystal at a cut, per unit area, and so is the sum of the two new faces' energies. The rigid one moves the two sides apart with no atom relaxed, and the traction is its slope with the opening. r²SCAN relaxed a member in VASP 6.6.1 (a patched build), and any other functional is a single point on its structures, strained to its own lattice but for HSE06 and r²SCAN+rVV10. On the cases calculated so far, the main method missed its check against published measurements, most of them taken from abstracts or at second hand: Griffith's toughness was off by 31% (0.18 MPa√m) at the median of 37 measured planes of brittle crystals, and too low in 25, and the order was right in 92% of the pairs whose measurements differ by over 30%. The plane of lowest toughness was one that is seen to cleave most readily in 36 of 47 crystals."], "members": [{"member": "(1 0 0)", "r2SCAN": 2.9, "PBEsol": 2.54, "r2SCAN+rVV10": 3.35, "HSE06": 2.63}, {"member": "(1 1 0)", "r2SCAN": 2.69, "PBEsol": 2.35, "r2SCAN+rVV10": 3.11, "HSE06": 2.48}, {"member": "(0 0 1)", "note": "The narrow slab's relaxation reaches its held middle, whose bonds changed by up to 1.2% and whose forces reach 0.6 eV/Å. So a thicker slab may give a lower work.", "r2SCAN": 4.12, "PBEsol": 3.66, "r2SCAN+rVV10": 4.55, "HSE06": 3.84}, {"member": "(1 0 1)", "r2SCAN": 3.46, "PBEsol": 3.14, "r2SCAN+rVV10": 3.87, "HSE06": 3.26}], "agreement": {"margin": 0.03, "all methods": {"on_each_member's_sign": {"agree": 4, "disagree": 0}, "on_each_pair's_order": {"agree": 6, "disagree": 0}}, "PBEsol against r2SCAN": {"on_each_member's_sign": {"agree": 4, "disagree": 0}, "on_each_pair's_order": {"agree": 6, "disagree": 0}, "mean_difference": -0.37, "mean_absolute_difference_as_percent_of_the_mean_size": 11.2, "mean_absolute_difference_in_changes_between_members_as_percent_of_their_mean_size": 9.1}, "r2SCAN+rVV10 against r2SCAN": {"on_each_member's_sign": {"agree": 4, "disagree": 0}, "on_each_pair's_order": {"agree": 6, "disagree": 0}, "mean_difference": 0.427, "mean_absolute_difference_as_percent_of_the_mean_size": 13.0, "mean_absolute_difference_in_changes_between_members_as_percent_of_their_mean_size": 2.7}, "HSE06 against r2SCAN": {"on_each_member's_sign": {"agree": 4, "disagree": 0}, "on_each_pair's_order": {"agree": 6, "disagree": 0}, "mean_difference": -0.24, "mean_absolute_difference_as_percent_of_the_mean_size": 7.3, "mean_absolute_difference_in_changes_between_members_as_percent_of_their_mean_size": 6.2}}}, {"quantity": "the rigid work of separation, in J/m²", "methods_and_checks": ["The work of separation is the energy to part the crystal at a cut, per unit area, and so is the sum of the two new faces' energies. The rigid one moves the two sides apart with no atom relaxed, and the traction is its slope with the opening. r²SCAN relaxed a member in VASP 6.6.1 (a patched build), and any other functional is a single point on its structures, strained to its own lattice but for HSE06 and r²SCAN+rVV10. On the cases calculated so far, the main method missed its check against published measurements, most of them taken from abstracts or at second hand: Griffith's toughness was off by 31% (0.18 MPa√m) at the median of 37 measured planes of brittle crystals, and too low in 25, and the order was right in 92% of the pairs whose measurements differ by over 30%. The plane of lowest toughness was one that is seen to cleave most readily in 36 of 47 crystals."], "members": [{"member": "(1 0 0)", "r2SCAN": 3.52, "PBEsol": 3.13, "r2SCAN+rVV10": 3.96}, {"member": "(1 1 0)", "r2SCAN": 3.46, "PBEsol": 3.05, "r2SCAN+rVV10": 3.86}, {"member": "(0 0 1)", "note": "The narrow slab's relaxation reaches its held middle, whose bonds changed by up to 1.2% and whose forces reach 0.6 eV/Å. So a thicker slab may give a lower work.", "r2SCAN": 5.3, "PBEsol": 4.94, "r2SCAN+rVV10": 5.7}, {"member": "(1 0 1)", "r2SCAN": 4.22, "PBEsol": 3.88, "r2SCAN+rVV10": 4.63}], "agreement": {"margin": 0.03, "all methods": {"on_each_member's_sign": {"agree": 4, "disagree": 0}, "on_each_pair's_order": {"agree": 6, "disagree": 0}}, "PBEsol against r2SCAN": {"on_each_member's_sign": {"agree": 4, "disagree": 0}, "on_each_pair's_order": {"agree": 6, "disagree": 0}, "mean_difference": -0.375, "mean_absolute_difference_as_percent_of_the_mean_size": 9.1, "mean_absolute_difference_in_changes_between_members_as_percent_of_their_mean_size": 3.9}, "r2SCAN+rVV10 against r2SCAN": {"on_each_member's_sign": {"agree": 4, "disagree": 0}, "on_each_pair's_order": {"agree": 6, "disagree": 0}, "mean_difference": 0.413, "mean_absolute_difference_as_percent_of_the_mean_size": 10.0, "mean_absolute_difference_in_changes_between_members_as_percent_of_their_mean_size": 2.1}}}, {"quantity": "the peak of the rigid traction, in GPa", "methods_and_checks": ["The work of separation is the energy to part the crystal at a cut, per unit area, and so is the sum of the two new faces' energies. The rigid one moves the two sides apart with no atom relaxed, and the traction is its slope with the opening. r²SCAN relaxed a member in VASP 6.6.1 (a patched build), and any other functional is a single point on its structures, strained to its own lattice but for HSE06 and r²SCAN+rVV10. On the cases calculated so far, the main method missed its check against published measurements, most of them taken from abstracts or at second hand: Griffith's toughness was off by 31% (0.18 MPa√m) at the median of 37 measured planes of brittle crystals, and too low in 25, and the order was right in 92% of the pairs whose measurements differ by over 30%. The plane of lowest toughness was one that is seen to cleave most readily in 36 of 47 crystals."], "members": [{"member": "(1 0 0)", "r2SCAN": 27.5, "PBEsol": 24.8, "r2SCAN+rVV10": 28.9}, {"member": "(1 1 0)", "r2SCAN": 27.4, "PBEsol": 25.1, "r2SCAN+rVV10": 28.8}, {"member": "(0 0 1)", "note": "The narrow slab's relaxation reaches its held middle, whose bonds changed by up to 1.2% and whose forces reach 0.6 eV/Å. So a thicker slab may give a lower work.", "r2SCAN": 41.0, "PBEsol": 38.4, "r2SCAN+rVV10": 42.2}, {"member": "(1 0 1)", "r2SCAN": 35.6, "PBEsol": 33.1, "r2SCAN+rVV10": 36.9}], "agreement": {"margin": 0.3, "all methods": {"on_each_member's_sign": {"agree": 4, "disagree": 0}, "on_each_pair's_order": {"agree": 5, "disagree": 0, "too_close_to_tell": 1}}, "PBEsol against r2SCAN": {"on_each_member's_sign": {"agree": 4, "disagree": 0}, "on_each_pair's_order": {"agree": 5, "disagree": 0, "too_close_to_tell": 1}, "mean_difference": -2.52, "mean_absolute_difference_as_percent_of_the_mean_size": 7.7, "mean_absolute_difference_in_changes_between_members_as_percent_of_their_mean_size": 2.7}, "r2SCAN+rVV10 against r2SCAN": {"on_each_member's_sign": {"agree": 4, "disagree": 0}, "on_each_pair's_order": {"agree": 5, "disagree": 0, "too_close_to_tell": 1}, "mean_difference": 1.33, "mean_absolute_difference_as_percent_of_the_mean_size": 4.0, "mean_absolute_difference_in_changes_between_members_as_percent_of_their_mean_size": 1.4}}}, {"quantity": "Griffith's toughness at its least, in MPa√m", "methods_and_checks": ["The work of separation is the energy to part the crystal at a cut, per unit area, and so is the sum of the two new faces' energies. The rigid one moves the two sides apart with no atom relaxed, and the traction is its slope with the opening. r²SCAN relaxed a member in VASP 6.6.1 (a patched build), and any other functional is a single point on its structures, strained to its own lattice but for HSE06 and r²SCAN+rVV10. On the cases calculated so far, the main method missed its check against published measurements, most of them taken from abstracts or at second hand: Griffith's toughness was off by 31% (0.18 MPa√m) at the median of 37 measured planes of brittle crystals, and too low in 25, and the order was right in 92% of the pairs whose measurements differ by over 30%. The plane of lowest toughness was one that is seen to cleave most readily in 36 of 47 crystals."], "members": [{"member": "(1 0 0)", "r2SCAN": 0.82}, {"member": "(1 1 0)", "r2SCAN": 0.79}, {"member": "(0 0 1)", "note": "The narrow slab's relaxation reaches its held middle, whose bonds changed by up to 1.2% and whose forces reach 0.6 eV/Å. So a thicker slab may give a lower work.", "r2SCAN": 1.13}, {"member": "(1 0 1)", "r2SCAN": 0.99}]}]}